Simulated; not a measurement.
{"formula": "RaGa2I8", "space_group": "C2/m", "property": "orbital make-up of the electronic states", "method": {"name": "r²SCAN+rVV10, with Löwdin's projections of the states", "program": "our DFT code", "known_error": "In our tests on 61 crystals, our DFT code and VASP agreed within 0.05 eV on a centre and 1 point on a share nine times in ten, but another choice of orbitals often changes a share by 10 to 60% of itself, and typically moves a centre by 0.1 eV, or by 0.3 for an early metal's d and 0.7 for a metal's p."}, "notes": ["Our DFT code projects the states on free atoms' orbitals, made orthogonal by Löwdin's method, and our own script averages over energy, so counts and shares are approximate.", "A shell's centre is the mean energy of the middle 80% of its filled states, over all its element's atoms, and its marks are the means around their 10% and 90% points. Its count includes its share of the bonds, so a formally empty shell has one too.", "Energies are from the valence-band top, and states are counted down to −17 eV. A shell may have gaps between its marks, so its centre is a mean and needn't be a level. Weight in a distant band can pull a mark far out, and the centre too.", "The shares of the highest filled and the lowest empty state are means over any states that are degenerate with them. Those within 0.3 eV can differ, since a flatter band nearby can outweigh that state.", "The rest of the states lies in shells that aren't named, such as most elements' outer s, or in no orbital, as between the atoms. Most metals' empty p shells aren't projected on, so their neighbours' counts and shares take in part of that weight.", "The empty d shell of Ra is projected on for the shares, and not for the counts.", "The d shell of Ra is wide enough to take in part of the neighbours' states, so its weight in the filled states can be too high.", "These states are calculated without spin–orbit coupling, which would split I 5p.", "The remaining notes are on the crystal's structure and ground state.", "Nearly all the compounds of Ra from which the hull is built are copies of like elements' compounds, so a missing competing phase is likelier than usual.", "The gap of a halide in r²SCAN+rVV10 is typically 25 to 35% too narrow, by our tests.", "With spin–orbit coupling a gap in r²SCAN+rVV10 is usually too narrow, so it needn't be nearer the real one than the gap without."], "caution": "The crystal's structure or ground state is in some doubt; see the notes after the results.", "structure": {"cell": {"a": 14.551, "b": 8.069, "c": 8.725, "beta": 109}, "sites": [["Ra", "2a", 0, 0, 0], ["Ga", "4i", 0.1989, 0, 0.688], ["I", "4i", 0.1832, 0, 0.3857], ["I", "4i", 0.3836, 0, 0.8244], ["I", "8j", 0.1171, 0.2511, 0.767]], "relaxed_in": "r²SCAN+rVV10", "starting_structure": "a guess, made by putting other elements into another crystal's structure, with its cell estimated from like compounds, by learned potentials and a fit to DFT's volumes"}, "values": {"filled_shells": {"Ga 4s": {"electrons_per_atom": 1.1, "centre_eV": -6.83, "lower_mark_eV": -12.3, "upper_mark_eV": -5.2}, "Ga 4p": {"electrons_per_atom": 1.8, "centre_eV": null, "lower_mark_eV": null, "upper_mark_eV": -1.9}, "I 5p": {"electrons_per_atom": 5.3, "centre_eV": -1.32, "lower_mark_eV": -3.3, "upper_mark_eV": -0.3}}, "shares_within_0.3_eV_of_the_valence_band_top_percent": {"I 5p": 97, "Ra 6d": 1, "the rest": 1}, "shares_within_0.3_eV_of_the_conduction_band_bottom_percent": {"Ga 4s": 39, "I 5p": 39, "Ra 6d": 9, "Ga 4p": 1, "the rest": 12}, "shares_of_the_highest_filled_state_percent": {"I 5p": 99, "the rest": 1}, "shares_of_the_lowest_empty_state_percent": {"Ga 4s": 40, "I 5p": 35, "Ra 6d": 13, "Ga 4p": 1, "the rest": 11}}, "ground_state": {"method": "r²SCAN+rVV10", "program": "our DFT code", "energy_above_hull_meV_per_atom": 22, "magnetic_order": "none"}, "notes_on_the_results": {"notes": ["Part of Ga 4p lies far down, among the s bands, which pull its lower mark down to −11.7 eV, and can pull its centre too, which comes out at −5.09 eV, so neither is given as a value.", "The remaining notes are on the crystal's structure and ground state.", "The crystal's relaxation moved far from the starting structure."]}, "run_times": {"this_property": ["Our DFT code, r²SCAN+rVV10 single point with density of states, 2 runs (11 atoms, 48 k-points, 448-point k-mesh for the density of states): 54 to 82 s each on 16 vCPUs (Intel Xeon).", "Of these, the runs added for the analysis of the shells (methods run: r²SCAN+rVV10) used 22 vCPU-minutes.", "Of these, the runs added for the analysis of the band edges (methods run: r²SCAN+rVV10) used 14 vCPU-minutes.", "A calculation may also rest on runs that weren't added for it."]}}